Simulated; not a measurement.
{"series": "Thermal ALD from Co(iPr-amd)2 and SiH3Cl", "what_changes": "the film or its face", "about": "These values are gathered from the members' own records, and the series may have further members that aren't given here. A pair of members is compared in the methods that have both. The methods disagree on it if two put it in opposite orders, each by more than any stated margin, and it's otherwise too close to tell if one is within that margin. Signs are counted likewise. A percentage is null where the mean size is within the margin. Agreement between methods doesn't show that they're right.", "quantities": [{"quantity": "the lowest temperature at which the precursor by itself goes on depositing its metal, or a carbide, nitride, oxide or phosphide of it, in K", "methods_and_checks": ["Our own mean-field simulations of thermal ALD on one face of the film, every 25 °C from 50 to 650 °C, with rate constants from plane-wave DFT: rev-vdW-DF2's structures and vibrations, and each functional's single points. Doses are 10 Pa of the precursor for 2 s and 100 Pa of each co-reactant for 10 s. optB88-vdW is close kin to rev-vdW-DF2, and RPBE has no dispersion, which can give a molecule a false barrier to landing. The model has only the film's own surface and buries free carbon only where a quantity says so, so it can miss the decomposition that ends a real window. It assumes that by-products never return, so that an uphill cycle can run, that a dose of Si or B limits itself, and that just one layer of a compound film can react in a cycle, and mixes freely. It also assumes that H and a co-reactant's own species don't crowd the precursor's, though in DFT's layers they do. Many windows rest on that, so a note gives rev-vdW-DF2's value with shared crowding where it differs. Each cycle has its own list of steps, whose choice can change a carbon-bearing precursor's growth hundreds of times, and decide whether there is any. A full layer can jam, since a step's products need their whole size in it, which can give a false lack of growth. Growth can be very sensitive to those sizes: making one residue 7% smaller cut one cycle's a hundredfold, and giving fragments that differ only in H their own sizes, in place of one, moved some onsets by over 200 K, in several functionals alike. Growth counts as the film's where it's near its composition, the precursor doesn't go on depositing with its residues, and no one foreign solid stays favoured, with over one atom a nm² of its foreign elements on the face, through all the doses (in unlimited growth, the precursor's) of the last cycle, or of most of the last ones where they swing. One usually is after some dose, so a real film may be impure. Growth doesn't count as self-limited where a longer dose of the precursor, or of a co-reactant with Al or Zn, was found to raise the deposit steeply, to several layers. All four functionals put every checked deposition from a halide, a carbonyl or RuO4 too far uphill, by about half of its enthalpy's mean size, so a lack of growth, or etching, may be false even where they agree. This model missed our pass mark against published processes (70% of each outcome right, and temperatures within 50 K, better than guessing their median and 75% in order). So did an earlier version, whose cases guided its changes. It ran at its own doses, on flat faces, and is fitted to no case, but wasn't built blind to any. Growth counted, self-limited or not, at any temperature that the paper tried, unless one foreign solid stayed favoured. The figures are rev-vdW-DF2's. Its new cases are too few for a pass. Of 6 processes that grew the metal, it grew it in 3, but all of those are just old cases with one more dose. In 6 that grew an oxide or a nitride, it grew no metal, but nothing else either. For 7 precursors, its temperatures of decomposition were a mean 219 K from the published ones (42% of the absolute temperature; +162 K with its sign), or 120 K (23%; +40 K) if their carbon can become graphite, against 85 K for guessing their median. Many of the published ones are only upper bounds, and one is disputed. On the old cases, which are no test of the changes, it grew the metal in 19 of the 24 that did (RPBE in 4, and rev-vdW-DF2 in 2 if every adsorbate crowds every other), and wrongly in 3 of the 11 that didn't. It was off by 78 K (16%; +58 K) in 18 lowest reported temperatures of growth, against 47 K for guessing, and by 267 K (50%; +255 K) in 8 of decomposition, or 126 K (24%; +37 K) with graphite, against 86 K. Temperatures outside 50 to 650 °C count as those ends, and without graphite 9 of the 15 precursors didn't decompose below 650 °C. Most of the processes that grew the metal burn the ligands of Ru, Rh or Ir, and none confirms the model's growth from a chloride, or of a silicide or an aluminide. The model also missed our pass mark on published processes for Co, Cu, Ni, Pt, W and four nitrides, with no silicide or aluminide among them. They were listed beforehand, but the model was then changed after runs on closely related cycles, and a few weren't calculated. In rev-vdW-DF2 it grew the metal in 13 of 15 that did (7 if every adsorbate crowds every other, and 4 in RPBE), though two of those were only a Cu precursor's own decomposition. The count stayed at 13 until more of nitrogen's steps were added, which made it 14, but that came after these results had been seen, so the gain is no test. It grew the metal in just 2 of 12 more that had been set aside as poorer tests. It grew a conducting nitride in 2 of 10 that did, and only from 450 °C. Of 28 that gave an oxide, another nitride or nothing, it wrongly grew the conductor in 11 (4 with that crowding), and nothing in 14. With O₂ or O₃ as the only co-reactant, all 12 processes of Co, Cu, Ni and W really gave oxides, but it gave the metal in 7. It was off by a mean 122 K (23% of the absolute temperature; +89 K with its sign) in 11 lowest reported temperatures of growth, most of all on the nitrides, against 79 K for guessing their median. In 11 temperatures of decomposition, many only bounds and none on Cu or Ni, it was off by 264 K (51%; +264 K), or 135 K (26%; +84 K) with graphite, against 66 K. Those figures count as 650 °C the 2 that didn't grow below that, and the 7 that didn't decompose (1 with graphite)."], "members": [{"member": "CoSi(100)", "note": "No temperature can be given in r²SCAN+rVV10 and RPBE. Any metal from the precursor by itself grows at this compound face's rates, though it would soon cover the face, so such growth may be false. As the precursor lands, a ligand already lets go of much of its hold on the metal, so its binding includes that, and its first barriers aren't those of the whole molecule. Whether a search finds such a form is partly chance, and can make similar precursors' binding differ by over 2 eV. The precursor's carbon has no sink in the model's main runs, so any that stays shuts the face, and limits the growth by assumption. A lack of deposition by the precursor alone, or a window's upper end, is therefore no sign that it's stable. In the other limit, if its carbon can also become graphite with no barrier, which may be too easy, the precursor alone first goes on depositing at 100 °C in rev-vdW-DF2. Only bare C atoms and chains become graphite, so any other fragments can jam the face, and delay that by over 100 K. Each functional takes free Co(iPr-amd)2 at its own lowest spin, with 1 unpaired electron in rev-vdW-DF2, but 3 in r²SCAN+rVV10 and 3 in RPBE. On the face they all began from rev-vdW-DF2's spin, so one that favours another may bind it too weakly, by up to several tenths of an eV.", "rev-vdW-DF2": 373.0}, {"member": "CoSi₂(110)", "note": "No temperature can be given in rev-vdW-DF2, r²SCAN+rVV10, optB88-vdW and RPBE. As the precursor lands, a ligand already lets go of much of its hold on the metal, so its binding includes that, and its first barriers aren't those of the whole molecule. Whether a search finds such a form is partly chance, and can make similar precursors' binding differ by over 2 eV. The precursor's carbon has no sink in the model's main runs, so any that stays shuts the face, and limits the growth by assumption. A lack of deposition by the precursor alone, or a window's upper end, is therefore no sign that it's stable. In the other limit, if its carbon can also become graphite with no barrier, which may be too easy, the precursor alone first goes on depositing at 375 °C in rev-vdW-DF2. Only bare C atoms and chains become graphite, so any other fragments can jam the face, and delay that by over 100 K. Each functional takes free Co(iPr-amd)2 at its own lowest spin, with 1 unpaired electron in rev-vdW-DF2, but 3 in r²SCAN+rVV10 and 3 in RPBE. On the face they all began from rev-vdW-DF2's spin, so one that favours another may bind it too weakly, by up to several tenths of an eV."}, {"member": "CoSi₂(111)", "note": "No temperature can be given in RPBE. Any metal from the precursor by itself grows at this compound face's rates, though it would soon cover the face, so such growth may be false. As the precursor lands, a ligand already lets go of much of its hold on the metal, so its binding includes that, and its first barriers aren't those of the whole molecule. Whether a search finds such a form is partly chance, and can make similar precursors' binding differ by over 2 eV. The precursor's carbon has no sink in the model's main runs, so any that stays shuts the face, and limits the growth by assumption. A lack of deposition by the precursor alone, or a window's upper end, is therefore no sign that it's stable. In the other limit, if its carbon can also become graphite with no barrier, which may be too easy, the precursor alone first goes on depositing at 250 °C in rev-vdW-DF2. Only bare C atoms and chains become graphite, so any other fragments can jam the face, and delay that by over 100 K. Each functional takes free Co(iPr-amd)2 at its own lowest spin, with 1 unpaired electron in rev-vdW-DF2, but 3 in r²SCAN+rVV10 and 3 in RPBE. On the face they all began from rev-vdW-DF2's spin, so one that favours another may bind it too weakly, by up to several tenths of an eV. Near or below the simulated amounts of N*, DFT's layers rebuild the face or react, so their saturation is unsure, and a real face may go on reacting.", "rev-vdW-DF2": 523.0, "optB88-vdW": 548.0}]}, {"quantity": "the lowest temperature at which one dose of the precursor by itself leaves a C atom a nm² in broken ligands, in K", "methods_and_checks": ["Our own mean-field simulations of thermal ALD on one face of the film, every 25 °C from 50 to 650 °C, with rate constants from plane-wave DFT: rev-vdW-DF2's structures and vibrations, and each functional's single points. Doses are 10 Pa of the precursor for 2 s and 100 Pa of each co-reactant for 10 s. optB88-vdW is close kin to rev-vdW-DF2, and RPBE has no dispersion, which can give a molecule a false barrier to landing. The model has only the film's own surface and buries free carbon only where a quantity says so, so it can miss the decomposition that ends a real window. It assumes that by-products never return, so that an uphill cycle can run, that a dose of Si or B limits itself, and that just one layer of a compound film can react in a cycle, and mixes freely. It also assumes that H and a co-reactant's own species don't crowd the precursor's, though in DFT's layers they do. Many windows rest on that, so a note gives rev-vdW-DF2's value with shared crowding where it differs. Each cycle has its own list of steps, whose choice can change a carbon-bearing precursor's growth hundreds of times, and decide whether there is any. A full layer can jam, since a step's products need their whole size in it, which can give a false lack of growth. Growth can be very sensitive to those sizes: making one residue 7% smaller cut one cycle's a hundredfold, and giving fragments that differ only in H their own sizes, in place of one, moved some onsets by over 200 K, in several functionals alike. Growth counts as the film's where it's near its composition, the precursor doesn't go on depositing with its residues, and no one foreign solid stays favoured, with over one atom a nm² of its foreign elements on the face, through all the doses (in unlimited growth, the precursor's) of the last cycle, or of most of the last ones where they swing. One usually is after some dose, so a real film may be impure. Growth doesn't count as self-limited where a longer dose of the precursor, or of a co-reactant with Al or Zn, was found to raise the deposit steeply, to several layers. All four functionals put every checked deposition from a halide, a carbonyl or RuO4 too far uphill, by about half of its enthalpy's mean size, so a lack of growth, or etching, may be false even where they agree. This model missed our pass mark against published processes (70% of each outcome right, and temperatures within 50 K, better than guessing their median and 75% in order). So did an earlier version, whose cases guided its changes. It ran at its own doses, on flat faces, and is fitted to no case, but wasn't built blind to any. Growth counted, self-limited or not, at any temperature that the paper tried, unless one foreign solid stayed favoured. The figures are rev-vdW-DF2's. Its new cases are too few for a pass. Of 6 processes that grew the metal, it grew it in 3, but all of those are just old cases with one more dose. In 6 that grew an oxide or a nitride, it grew no metal, but nothing else either. For 7 precursors, its temperatures of decomposition were a mean 219 K from the published ones (42% of the absolute temperature; +162 K with its sign), or 120 K (23%; +40 K) if their carbon can become graphite, against 85 K for guessing their median. Many of the published ones are only upper bounds, and one is disputed. On the old cases, which are no test of the changes, it grew the metal in 19 of the 24 that did (RPBE in 4, and rev-vdW-DF2 in 2 if every adsorbate crowds every other), and wrongly in 3 of the 11 that didn't. It was off by 78 K (16%; +58 K) in 18 lowest reported temperatures of growth, against 47 K for guessing, and by 267 K (50%; +255 K) in 8 of decomposition, or 126 K (24%; +37 K) with graphite, against 86 K. Temperatures outside 50 to 650 °C count as those ends, and without graphite 9 of the 15 precursors didn't decompose below 650 °C. Most of the processes that grew the metal burn the ligands of Ru, Rh or Ir, and none confirms the model's growth from a chloride, or of a silicide or an aluminide. The model also missed our pass mark on published processes for Co, Cu, Ni, Pt, W and four nitrides, with no silicide or aluminide among them. They were listed beforehand, but the model was then changed after runs on closely related cycles, and a few weren't calculated. In rev-vdW-DF2 it grew the metal in 13 of 15 that did (7 if every adsorbate crowds every other, and 4 in RPBE), though two of those were only a Cu precursor's own decomposition. The count stayed at 13 until more of nitrogen's steps were added, which made it 14, but that came after these results had been seen, so the gain is no test. It grew the metal in just 2 of 12 more that had been set aside as poorer tests. It grew a conducting nitride in 2 of 10 that did, and only from 450 °C. Of 28 that gave an oxide, another nitride or nothing, it wrongly grew the conductor in 11 (4 with that crowding), and nothing in 14. With O₂ or O₃ as the only co-reactant, all 12 processes of Co, Cu, Ni and W really gave oxides, but it gave the metal in 7. It was off by a mean 122 K (23% of the absolute temperature; +89 K with its sign) in 11 lowest reported temperatures of growth, most of all on the nitrides, against 79 K for guessing their median. In 11 temperatures of decomposition, many only bounds and none on Cu or Ni, it was off by 264 K (51%; +264 K), or 135 K (26%; +84 K) with graphite, against 66 K. Those figures count as 650 °C the 2 that didn't grow below that, and the 7 that didn't decompose (1 with graphite)."], "members": [{"member": "CoSi(100)", "note": "None up to 923 K in RPBE. Perhaps lower in rev-vdW-DF2, r²SCAN+rVV10 and optB88-vdW. Any metal from the precursor by itself grows at this compound face's rates, though it would soon cover the face, so such growth may be false. As the precursor lands, a ligand already lets go of much of its hold on the metal, so its binding includes that, and its first barriers aren't those of the whole molecule. Whether a search finds such a form is partly chance, and can make similar precursors' binding differ by over 2 eV. The precursor's carbon has no sink in the model's main runs, so any that stays shuts the face, and limits the growth by assumption. A lack of deposition by the precursor alone, or a window's upper end, is therefore no sign that it's stable. In the other limit, if its carbon can also become graphite with no barrier, which may be too easy, the precursor alone first goes on depositing at 100 °C in rev-vdW-DF2. Only bare C atoms and chains become graphite, so any other fragments can jam the face, and delay that by over 100 K. Each functional takes free Co(iPr-amd)2 at its own lowest spin, with 1 unpaired electron in rev-vdW-DF2, but 3 in r²SCAN+rVV10 and 3 in RPBE. On the face they all began from rev-vdW-DF2's spin, so one that favours another may bind it too weakly, by up to several tenths of an eV.", "rev-vdW-DF2": 323.0, "r²SCAN+rVV10": 323.0, "optB88-vdW": 323.0}, {"member": "CoSi₂(110)", "note": "None up to 923 K in RPBE. Perhaps lower in rev-vdW-DF2, r²SCAN+rVV10 and optB88-vdW. As the precursor lands, a ligand already lets go of much of its hold on the metal, so its binding includes that, and its first barriers aren't those of the whole molecule. Whether a search finds such a form is partly chance, and can make similar precursors' binding differ by over 2 eV. The precursor's carbon has no sink in the model's main runs, so any that stays shuts the face, and limits the growth by assumption. A lack of deposition by the precursor alone, or a window's upper end, is therefore no sign that it's stable. In the other limit, if its carbon can also become graphite with no barrier, which may be too easy, the precursor alone first goes on depositing at 375 °C in rev-vdW-DF2. Only bare C atoms and chains become graphite, so any other fragments can jam the face, and delay that by over 100 K. Each functional takes free Co(iPr-amd)2 at its own lowest spin, with 1 unpaired electron in rev-vdW-DF2, but 3 in r²SCAN+rVV10 and 3 in RPBE. On the face they all began from rev-vdW-DF2's spin, so one that favours another may bind it too weakly, by up to several tenths of an eV.", "rev-vdW-DF2": 323.0, "r²SCAN+rVV10": 323.0, "optB88-vdW": 323.0}, {"member": "CoSi₂(111)", "note": "None up to 923 K in RPBE. Perhaps lower in rev-vdW-DF2, r²SCAN+rVV10 and optB88-vdW. Any metal from the precursor by itself grows at this compound face's rates, though it would soon cover the face, so such growth may be false. As the precursor lands, a ligand already lets go of much of its hold on the metal, so its binding includes that, and its first barriers aren't those of the whole molecule. Whether a search finds such a form is partly chance, and can make similar precursors' binding differ by over 2 eV. The precursor's carbon has no sink in the model's main runs, so any that stays shuts the face, and limits the growth by assumption. A lack of deposition by the precursor alone, or a window's upper end, is therefore no sign that it's stable. In the other limit, if its carbon can also become graphite with no barrier, which may be too easy, the precursor alone first goes on depositing at 250 °C in rev-vdW-DF2. Only bare C atoms and chains become graphite, so any other fragments can jam the face, and delay that by over 100 K. Each functional takes free Co(iPr-amd)2 at its own lowest spin, with 1 unpaired electron in rev-vdW-DF2, but 3 in r²SCAN+rVV10 and 3 in RPBE. On the face they all began from rev-vdW-DF2's spin, so one that favours another may bind it too weakly, by up to several tenths of an eV. Near or below the simulated amounts of N*, DFT's layers rebuild the face or react, so their saturation is unsure, and a real face may go on reacting.", "rev-vdW-DF2": 323.0, "r²SCAN+rVV10": 323.0, "optB88-vdW": 323.0}], "agreement": {"margin": 25.0, "all methods": {"on_each_member's_sign": {"agree": 3, "disagree": 0}, "on_each_pair's_order": {"agree": 0, "disagree": 0, "too_close_to_tell": 3}}, "r²SCAN+rVV10 against rev-vdW-DF2": {"on_each_member's_sign": {"agree": 3, "disagree": 0}, "on_each_pair's_order": {"agree": 0, "disagree": 0, "too_close_to_tell": 3}, "mean_difference": 0.0, "mean_absolute_difference_as_percent_of_the_mean_size": 0.0, "mean_absolute_difference_in_changes_between_members_as_percent_of_their_mean_size": null}, "optB88-vdW against rev-vdW-DF2": {"on_each_member's_sign": {"agree": 3, "disagree": 0}, "on_each_pair's_order": {"agree": 0, "disagree": 0, "too_close_to_tell": 3}, "mean_difference": 0.0, "mean_absolute_difference_as_percent_of_the_mean_size": 0.0, "mean_absolute_difference_in_changes_between_members_as_percent_of_their_mean_size": null}}}, {"quantity": "the lowest temperature at which the precursor by itself goes on depositing if its carbon can also become graphite with no barrier, in K", "methods_and_checks": ["Our own mean-field simulations of thermal ALD on one face of the film, every 25 °C from 50 to 650 °C, with rate constants from plane-wave DFT: rev-vdW-DF2's structures and vibrations, and each functional's single points. Doses are 10 Pa of the precursor for 2 s and 100 Pa of each co-reactant for 10 s. optB88-vdW is close kin to rev-vdW-DF2, and RPBE has no dispersion, which can give a molecule a false barrier to landing. The model has only the film's own surface and buries free carbon only where a quantity says so, so it can miss the decomposition that ends a real window. It assumes that by-products never return, so that an uphill cycle can run, that a dose of Si or B limits itself, and that just one layer of a compound film can react in a cycle, and mixes freely. It also assumes that H and a co-reactant's own species don't crowd the precursor's, though in DFT's layers they do. Many windows rest on that, so a note gives rev-vdW-DF2's value with shared crowding where it differs. Each cycle has its own list of steps, whose choice can change a carbon-bearing precursor's growth hundreds of times, and decide whether there is any. A full layer can jam, since a step's products need their whole size in it, which can give a false lack of growth. Growth can be very sensitive to those sizes: making one residue 7% smaller cut one cycle's a hundredfold, and giving fragments that differ only in H their own sizes, in place of one, moved some onsets by over 200 K, in several functionals alike. Growth counts as the film's where it's near its composition, the precursor doesn't go on depositing with its residues, and no one foreign solid stays favoured, with over one atom a nm² of its foreign elements on the face, through all the doses (in unlimited growth, the precursor's) of the last cycle, or of most of the last ones where they swing. One usually is after some dose, so a real film may be impure. Growth doesn't count as self-limited where a longer dose of the precursor, or of a co-reactant with Al or Zn, was found to raise the deposit steeply, to several layers. All four functionals put every checked deposition from a halide, a carbonyl or RuO4 too far uphill, by about half of its enthalpy's mean size, so a lack of growth, or etching, may be false even where they agree. This model missed our pass mark against published processes (70% of each outcome right, and temperatures within 50 K, better than guessing their median and 75% in order). So did an earlier version, whose cases guided its changes. It ran at its own doses, on flat faces, and is fitted to no case, but wasn't built blind to any. Growth counted, self-limited or not, at any temperature that the paper tried, unless one foreign solid stayed favoured. The figures are rev-vdW-DF2's. Its new cases are too few for a pass. Of 6 processes that grew the metal, it grew it in 3, but all of those are just old cases with one more dose. In 6 that grew an oxide or a nitride, it grew no metal, but nothing else either. For 7 precursors, its temperatures of decomposition were a mean 219 K from the published ones (42% of the absolute temperature; +162 K with its sign), or 120 K (23%; +40 K) if their carbon can become graphite, against 85 K for guessing their median. Many of the published ones are only upper bounds, and one is disputed. On the old cases, which are no test of the changes, it grew the metal in 19 of the 24 that did (RPBE in 4, and rev-vdW-DF2 in 2 if every adsorbate crowds every other), and wrongly in 3 of the 11 that didn't. It was off by 78 K (16%; +58 K) in 18 lowest reported temperatures of growth, against 47 K for guessing, and by 267 K (50%; +255 K) in 8 of decomposition, or 126 K (24%; +37 K) with graphite, against 86 K. Temperatures outside 50 to 650 °C count as those ends, and without graphite 9 of the 15 precursors didn't decompose below 650 °C. Most of the processes that grew the metal burn the ligands of Ru, Rh or Ir, and none confirms the model's growth from a chloride, or of a silicide or an aluminide. The model also missed our pass mark on published processes for Co, Cu, Ni, Pt, W and four nitrides, with no silicide or aluminide among them. They were listed beforehand, but the model was then changed after runs on closely related cycles, and a few weren't calculated. In rev-vdW-DF2 it grew the metal in 13 of 15 that did (7 if every adsorbate crowds every other, and 4 in RPBE), though two of those were only a Cu precursor's own decomposition. The count stayed at 13 until more of nitrogen's steps were added, which made it 14, but that came after these results had been seen, so the gain is no test. It grew the metal in just 2 of 12 more that had been set aside as poorer tests. It grew a conducting nitride in 2 of 10 that did, and only from 450 °C. Of 28 that gave an oxide, another nitride or nothing, it wrongly grew the conductor in 11 (4 with that crowding), and nothing in 14. With O₂ or O₃ as the only co-reactant, all 12 processes of Co, Cu, Ni and W really gave oxides, but it gave the metal in 7. It was off by a mean 122 K (23% of the absolute temperature; +89 K with its sign) in 11 lowest reported temperatures of growth, most of all on the nitrides, against 79 K for guessing their median. In 11 temperatures of decomposition, many only bounds and none on Cu or Ni, it was off by 264 K (51%; +264 K), or 135 K (26%; +84 K) with graphite, against 66 K. Those figures count as 650 °C the 2 that didn't grow below that, and the 7 that didn't decompose (1 with graphite)."], "members": [{"member": "CoSi(100)", "note": "No temperature can be given in RPBE. Any metal from the precursor by itself grows at this compound face's rates, though it would soon cover the face, so such growth may be false. As the precursor lands, a ligand already lets go of much of its hold on the metal, so its binding includes that, and its first barriers aren't those of the whole molecule. Whether a search finds such a form is partly chance, and can make similar precursors' binding differ by over 2 eV. The precursor's carbon has no sink in the model's main runs, so any that stays shuts the face, and limits the growth by assumption. A lack of deposition by the precursor alone, or a window's upper end, is therefore no sign that it's stable. In the other limit, if its carbon can also become graphite with no barrier, which may be too easy, the precursor alone first goes on depositing at 100 °C in rev-vdW-DF2. Only bare C atoms and chains become graphite, so any other fragments can jam the face, and delay that by over 100 K. Each functional takes free Co(iPr-amd)2 at its own lowest spin, with 1 unpaired electron in rev-vdW-DF2, but 3 in r²SCAN+rVV10 and 3 in RPBE. On the face they all began from rev-vdW-DF2's spin, so one that favours another may bind it too weakly, by up to several tenths of an eV.", "rev-vdW-DF2": 373.0}, {"member": "CoSi₂(110)", "note": "No temperature can be given in RPBE. With shared crowding, none. As the precursor lands, a ligand already lets go of much of its hold on the metal, so its binding includes that, and its first barriers aren't those of the whole molecule. Whether a search finds such a form is partly chance, and can make similar precursors' binding differ by over 2 eV. The precursor's carbon has no sink in the model's main runs, so any that stays shuts the face, and limits the growth by assumption. A lack of deposition by the precursor alone, or a window's upper end, is therefore no sign that it's stable. In the other limit, if its carbon can also become graphite with no barrier, which may be too easy, the precursor alone first goes on depositing at 375 °C in rev-vdW-DF2. Only bare C atoms and chains become graphite, so any other fragments can jam the face, and delay that by over 100 K. Each functional takes free Co(iPr-amd)2 at its own lowest spin, with 1 unpaired electron in rev-vdW-DF2, but 3 in r²SCAN+rVV10 and 3 in RPBE. On the face they all began from rev-vdW-DF2's spin, so one that favours another may bind it too weakly, by up to several tenths of an eV.", "rev-vdW-DF2": 648.0, "r²SCAN+rVV10": 698.0}, {"member": "CoSi₂(111)", "note": "No temperature can be given in RPBE. Any metal from the precursor by itself grows at this compound face's rates, though it would soon cover the face, so such growth may be false. As the precursor lands, a ligand already lets go of much of its hold on the metal, so its binding includes that, and its first barriers aren't those of the whole molecule. Whether a search finds such a form is partly chance, and can make similar precursors' binding differ by over 2 eV. The precursor's carbon has no sink in the model's main runs, so any that stays shuts the face, and limits the growth by assumption. A lack of deposition by the precursor alone, or a window's upper end, is therefore no sign that it's stable. In the other limit, if its carbon can also become graphite with no barrier, which may be too easy, the precursor alone first goes on depositing at 250 °C in rev-vdW-DF2. Only bare C atoms and chains become graphite, so any other fragments can jam the face, and delay that by over 100 K. Each functional takes free Co(iPr-amd)2 at its own lowest spin, with 1 unpaired electron in rev-vdW-DF2, but 3 in r²SCAN+rVV10 and 3 in RPBE. On the face they all began from rev-vdW-DF2's spin, so one that favours another may bind it too weakly, by up to several tenths of an eV. Near or below the simulated amounts of N*, DFT's layers rebuild the face or react, so their saturation is unsure, and a real face may go on reacting.", "rev-vdW-DF2": 523.0, "optB88-vdW": 548.0}]}, {"quantity": "the width of the film's window of self-limited growth up to 400 °C, in K (25 for each temperature in it)", "methods_and_checks": ["Our own mean-field simulations of thermal ALD on one face of the film, every 25 °C from 50 to 650 °C, with rate constants from plane-wave DFT: rev-vdW-DF2's structures and vibrations, and each functional's single points. Doses are 10 Pa of the precursor for 2 s and 100 Pa of each co-reactant for 10 s. optB88-vdW is close kin to rev-vdW-DF2, and RPBE has no dispersion, which can give a molecule a false barrier to landing. The model has only the film's own surface and buries free carbon only where a quantity says so, so it can miss the decomposition that ends a real window. It assumes that by-products never return, so that an uphill cycle can run, that a dose of Si or B limits itself, and that just one layer of a compound film can react in a cycle, and mixes freely. It also assumes that H and a co-reactant's own species don't crowd the precursor's, though in DFT's layers they do. Many windows rest on that, so a note gives rev-vdW-DF2's value with shared crowding where it differs. Each cycle has its own list of steps, whose choice can change a carbon-bearing precursor's growth hundreds of times, and decide whether there is any. A full layer can jam, since a step's products need their whole size in it, which can give a false lack of growth. Growth can be very sensitive to those sizes: making one residue 7% smaller cut one cycle's a hundredfold, and giving fragments that differ only in H their own sizes, in place of one, moved some onsets by over 200 K, in several functionals alike. Growth counts as the film's where it's near its composition, the precursor doesn't go on depositing with its residues, and no one foreign solid stays favoured, with over one atom a nm² of its foreign elements on the face, through all the doses (in unlimited growth, the precursor's) of the last cycle, or of most of the last ones where they swing. One usually is after some dose, so a real film may be impure. Growth doesn't count as self-limited where a longer dose of the precursor, or of a co-reactant with Al or Zn, was found to raise the deposit steeply, to several layers. All four functionals put every checked deposition from a halide, a carbonyl or RuO4 too far uphill, by about half of its enthalpy's mean size, so a lack of growth, or etching, may be false even where they agree. This model missed our pass mark against published processes (70% of each outcome right, and temperatures within 50 K, better than guessing their median and 75% in order). So did an earlier version, whose cases guided its changes. It ran at its own doses, on flat faces, and is fitted to no case, but wasn't built blind to any. Growth counted, self-limited or not, at any temperature that the paper tried, unless one foreign solid stayed favoured. The figures are rev-vdW-DF2's. Its new cases are too few for a pass. Of 6 processes that grew the metal, it grew it in 3, but all of those are just old cases with one more dose. In 6 that grew an oxide or a nitride, it grew no metal, but nothing else either. For 7 precursors, its temperatures of decomposition were a mean 219 K from the published ones (42% of the absolute temperature; +162 K with its sign), or 120 K (23%; +40 K) if their carbon can become graphite, against 85 K for guessing their median. Many of the published ones are only upper bounds, and one is disputed. On the old cases, which are no test of the changes, it grew the metal in 19 of the 24 that did (RPBE in 4, and rev-vdW-DF2 in 2 if every adsorbate crowds every other), and wrongly in 3 of the 11 that didn't. It was off by 78 K (16%; +58 K) in 18 lowest reported temperatures of growth, against 47 K for guessing, and by 267 K (50%; +255 K) in 8 of decomposition, or 126 K (24%; +37 K) with graphite, against 86 K. Temperatures outside 50 to 650 °C count as those ends, and without graphite 9 of the 15 precursors didn't decompose below 650 °C. Most of the processes that grew the metal burn the ligands of Ru, Rh or Ir, and none confirms the model's growth from a chloride, or of a silicide or an aluminide. The model also missed our pass mark on published processes for Co, Cu, Ni, Pt, W and four nitrides, with no silicide or aluminide among them. They were listed beforehand, but the model was then changed after runs on closely related cycles, and a few weren't calculated. In rev-vdW-DF2 it grew the metal in 13 of 15 that did (7 if every adsorbate crowds every other, and 4 in RPBE), though two of those were only a Cu precursor's own decomposition. The count stayed at 13 until more of nitrogen's steps were added, which made it 14, but that came after these results had been seen, so the gain is no test. It grew the metal in just 2 of 12 more that had been set aside as poorer tests. It grew a conducting nitride in 2 of 10 that did, and only from 450 °C. Of 28 that gave an oxide, another nitride or nothing, it wrongly grew the conductor in 11 (4 with that crowding), and nothing in 14. With O₂ or O₃ as the only co-reactant, all 12 processes of Co, Cu, Ni and W really gave oxides, but it gave the metal in 7. It was off by a mean 122 K (23% of the absolute temperature; +89 K with its sign) in 11 lowest reported temperatures of growth, most of all on the nitrides, against 79 K for guessing their median. In 11 temperatures of decomposition, many only bounds and none on Cu or Ni, it was off by 264 K (51%; +264 K), or 135 K (26%; +84 K) with graphite, against 66 K. Those figures count as 650 °C the 2 that didn't grow below that, and the 7 that didn't decompose (1 with graphite)."], "members": [{"member": "CoSi(100)", "note": "Any metal from the precursor by itself grows at this compound face's rates, though it would soon cover the face, so such growth may be false. As the precursor lands, a ligand already lets go of much of its hold on the metal, so its binding includes that, and its first barriers aren't those of the whole molecule. Whether a search finds such a form is partly chance, and can make similar precursors' binding differ by over 2 eV. The precursor's carbon has no sink in the model's main runs, so any that stays shuts the face, and limits the growth by assumption. A lack of deposition by the precursor alone, or a window's upper end, is therefore no sign that it's stable. In the other limit, if its carbon can also become graphite with no barrier, which may be too easy, the precursor alone first goes on depositing at 100 °C in rev-vdW-DF2. Only bare C atoms and chains become graphite, so any other fragments can jam the face, and delay that by over 100 K. Each functional takes free Co(iPr-amd)2 at its own lowest spin, with 1 unpaired electron in rev-vdW-DF2, but 3 in r²SCAN+rVV10 and 3 in RPBE. On the face they all began from rev-vdW-DF2's spin, so one that favours another may bind it too weakly, by up to several tenths of an eV.", "rev-vdW-DF2": 0.0, "r²SCAN+rVV10": 0.0, "optB88-vdW": 0.0, "RPBE": 0.0}, {"member": "CoSi₂(110)", "note": "As the precursor lands, a ligand already lets go of much of its hold on the metal, so its binding includes that, and its first barriers aren't those of the whole molecule. Whether a search finds such a form is partly chance, and can make similar precursors' binding differ by over 2 eV. The precursor's carbon has no sink in the model's main runs, so any that stays shuts the face, and limits the growth by assumption. A lack of deposition by the precursor alone, or a window's upper end, is therefore no sign that it's stable. In the other limit, if its carbon can also become graphite with no barrier, which may be too easy, the precursor alone first goes on depositing at 375 °C in rev-vdW-DF2. Only bare C atoms and chains become graphite, so any other fragments can jam the face, and delay that by over 100 K. Each functional takes free Co(iPr-amd)2 at its own lowest spin, with 1 unpaired electron in rev-vdW-DF2, but 3 in r²SCAN+rVV10 and 3 in RPBE. On the face they all began from rev-vdW-DF2's spin, so one that favours another may bind it too weakly, by up to several tenths of an eV. Near or below the simulated amounts of SiCl*, DFT's layers rebuild the face or react, so their saturation is unsure, and a real face may go on reacting.", "rev-vdW-DF2": 0.0, "r²SCAN+rVV10": 0.0, "optB88-vdW": 0.0, "RPBE": 0.0}, {"member": "CoSi₂(111)", "note": "Any metal from the precursor by itself grows at this compound face's rates, though it would soon cover the face, so such growth may be false. As the precursor lands, a ligand already lets go of much of its hold on the metal, so its binding includes that, and its first barriers aren't those of the whole molecule. Whether a search finds such a form is partly chance, and can make similar precursors' binding differ by over 2 eV. The precursor's carbon has no sink in the model's main runs, so any that stays shuts the face, and limits the growth by assumption. A lack of deposition by the precursor alone, or a window's upper end, is therefore no sign that it's stable. In the other limit, if its carbon can also become graphite with no barrier, which may be too easy, the precursor alone first goes on depositing at 250 °C in rev-vdW-DF2. Only bare C atoms and chains become graphite, so any other fragments can jam the face, and delay that by over 100 K. Each functional takes free Co(iPr-amd)2 at its own lowest spin, with 1 unpaired electron in rev-vdW-DF2, but 3 in r²SCAN+rVV10 and 3 in RPBE. On the face they all began from rev-vdW-DF2's spin, so one that favours another may bind it too weakly, by up to several tenths of an eV. Growth counts as self-limited at 350 to 375 °C in rev-vdW-DF2; 350 °C in optB88-vdW, though it's unlimited at a lower temperature. Only thresholds tell the two apart, so it may still rise in step with the dose. At 300 °C in optB88-vdW the cycles don't settle, but swing, and their mean is given. Such swings need the model's uniform layer, and may not be real. Near or below the simulated amounts of N*, DFT's layers rebuild the face or react, so their saturation is unsure, and a real face may go on reacting.", "rev-vdW-DF2": 0.0, "r²SCAN+rVV10": 0.0, "optB88-vdW": 0.0, "RPBE": 0.0}], "agreement": {"margin": 25.0, "all methods but RPBE": {"on_each_member's_sign": {"agree": 0, "disagree": 0, "too_close_to_tell": 3}, "on_each_pair's_order": {"agree": 0, "disagree": 0, "too_close_to_tell": 3}}, "all methods": {"on_each_member's_sign": {"agree": 0, "disagree": 0, "too_close_to_tell": 3}, "on_each_pair's_order": {"agree": 0, "disagree": 0, "too_close_to_tell": 3}}, "r²SCAN+rVV10 against rev-vdW-DF2": {"on_each_member's_sign": {"agree": 0, "disagree": 0, "too_close_to_tell": 3}, "on_each_pair's_order": {"agree": 0, "disagree": 0, "too_close_to_tell": 3}, "mean_difference": 0.0, "mean_absolute_difference_as_percent_of_the_mean_size": null, "mean_absolute_difference_in_changes_between_members_as_percent_of_their_mean_size": null}, "optB88-vdW against rev-vdW-DF2": {"on_each_member's_sign": {"agree": 0, "disagree": 0, "too_close_to_tell": 3}, "on_each_pair's_order": {"agree": 0, "disagree": 0, "too_close_to_tell": 3}, "mean_difference": 0.0, "mean_absolute_difference_as_percent_of_the_mean_size": null, "mean_absolute_difference_in_changes_between_members_as_percent_of_their_mean_size": null}, "RPBE against rev-vdW-DF2": {"on_each_member's_sign": {"agree": 0, "disagree": 0, "too_close_to_tell": 3}, "on_each_pair's_order": {"agree": 0, "disagree": 0, "too_close_to_tell": 3}, "mean_difference": 0.0, "mean_absolute_difference_as_percent_of_the_mean_size": null, "mean_absolute_difference_in_changes_between_members_as_percent_of_their_mean_size": null}}}]}